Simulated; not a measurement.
{"formula": "Zr2NiBi", "space_group": "P2_1/m", "property": "orbital make-up of the electronic states", "method": {"name": "r²SCAN, with Löwdin's projections of the states", "program": "our DFT code", "known_error": "In our tests on 61 crystals, our DFT code and VASP agreed within 0.05 eV on a centre and 1 point on a share nine times in ten, but another choice of orbitals often changes a share by 10 to 60% of itself, and typically moves a centre by 0.1 eV, or by 0.3 for an early metal's d and 0.7 for a metal's p."}, "notes": ["Our DFT code projects the states on free atoms' orbitals, made orthogonal by Löwdin's method, and our own script averages over energy, so counts and shares are approximate.", "A shell's centre is the mean energy of the middle 80% of its filled states, over all its element's atoms, and its marks are the means around their 10% and 90% points. Its count includes its share of the bonds, so a formally empty shell has one too.", "Energies are from the Fermi level, and states are counted down to −12 eV, or −17 for Zr 4d, Bi 6s and Bi 6p. A shell may have gaps between its marks, so its centre is a mean and needn't be a level. Weight in a distant band can pull a mark far out, and the centre too.", "Densities of states are of both spins, and are converged to about 5%, except beside narrow peaks and in dips. Those at the Fermi level are averaged over about 0.1 eV, so beside a steep edge they take in its tail.", "The rest of the states lies in shells that aren't named, such as most elements' outer s, or in no orbital, as between the atoms. Most metals' empty p shells aren't projected on, so their neighbours' counts and shares take in part of that weight.", "These states are calculated without spin–orbit coupling, which would split Bi 6p.", "The remaining notes are on the crystal's structure and ground state.", "r²SCAN can give a metal moments that are too large, or that the real one lacks, and can choose the wrong order."], "caution": "The crystal's structure or ground state is in some doubt; see the notes after the results.", "values": {"filled_shells": {"Zr 4d": {"electrons_per_atom": 3.1, "centre_eV": -1.94, "lower_mark_eV": -4.6, "upper_mark_eV": -0.3}, "Ni 3d": {"electrons_per_atom": 8.8, "centre_eV": -2.32, "lower_mark_eV": -3.2, "upper_mark_eV": -1.2}, "Bi 6s": {"electrons_per_atom": 1.6, "centre_eV": -11.8, "lower_mark_eV": -12.3, "upper_mark_eV": -8.8}, "Bi 6p": {"electrons_per_atom": 3.7, "centre_eV": -3.47, "lower_mark_eV": -5.3, "upper_mark_eV": -1.2}}, "states_at_the_fermi_level_per_eV_per_atom": 0.66, "mean_states_per_eV_per_atom_in_ranges_from_the_fermi_level": {"−1.5 to 0 eV": 0.75, "−0.3 to 0 eV": 0.85, "0 to 0.3 eV": 0.65, "0 to 1.5 eV": 0.64}, "shares_at_the_fermi_level_percent": {"Zr 4d": 67, "Ni 3d": 20, "Bi 6p": 5, "the rest": 8}, "states_at_the_fermi_level_per_eV_per_atom_of_its_element": {"Zr 4d": 0.89, "Ni 3d": 0.53, "Bi 6s": 0.007, "Bi 6p": 0.12}}, "structure": {"cell": {"a": 5.804, "b": 3.855, "c": 7.85, "beta": 108.14}, "sites": [["Zr", "2e", 0.1656, 0.25, 0.4047], ["Zr", "2e", 0.7685, 0.25, 0.9488], ["Ni", "2e", 0.1083, 0.25, 0.7872], ["Bi", "2e", 0.6094, 0.25, 0.2861]], "relaxed_in": "r²SCAN", "starting_structure": "a guess, made by putting other elements into another crystal's structure, and relaxing or resizing it with learned potentials"}, "ground_state": {"method": "r²SCAN", "program": "our DFT code", "energy_above_hull_meV_per_atom": 81, "magnetic_order": "antiferromagnetic", "kind_of_order_is_decided_in_this_method": false}, "notes_on_the_results": {"notes": ["Within 1.5 eV of the Fermi level the density of states, per eV and atom and averaged over about 0.1 eV, is highest (1.02) at the lower end of that range. Within 1.5 eV of the Fermi level it is lowest (0.46) at +1.05 eV.", "The remaining notes are on the crystal's structure and ground state.", "The magnetic order is undecided, since the lowest states are too close to rank with confidence."]}, "run_times": {"this_property": ["Our DFT code, r²SCAN single point with density of states (16 atoms, 162 k-points, 1,020-point k-mesh for the density of states, spin-polarised): 2.8 min on 16 vCPUs (AMD EPYC)."]}}